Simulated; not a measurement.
{"title": "Electromigration barriers: the divacancy in NiAl", "crystal": {"formula": "NiAl", "structure": "CsCl type", "space group": "Pm-3m (221)", "r²SCAN conventional cell's edges in Å, and its angles": [2.864, 2.864, 2.864, 90.0, 90.0, 90.0]}, "method": "Plane-wave PAW DFT in our DFT code, in a periodic cell of 108 sites, at the perfect crystal's lattice at 0 K, with no spin–orbit coupling or zero-point energy. The learned potential PET-MAD proposed the starting structures, and gives none of the values. Structures and vibrations are r²SCAN's, without spin, with 0.25 eV of Gaussian smearing and k-points about 0.26 Å⁻¹ apart. Energies are single points on an interpolated mesh that is three times as fine, extrapolated from 0.15 eV of smearing to none, each with a search for lower electronic and magnetic states at 0.37 Å⁻¹. PBEsol and RPBE take those structures, scaled to their own volumes of the crystal. The smooth cutoff's middle is 480 eV in r²SCAN and 360 eV in the others. Each energy is corrected to zero pressure, by r²SCAN's stress and bulk modulus. The vibrations of form 2, form 4 and form 3 were run separately.", "lab_check": "This method missed its lab check. The main method differed from the measured values of 12 energies of vacancies' formation and migration by 12% on average; 5 elements' activation energies of self-diffusion by 3% on average; 5 elements' diffusion coefficients at high temperatures by a factor of 6.9 on average (all too low); 7 tracers' activation energies in compounds by 27% on average (5 too high); and 4 tracers' diffusion coefficients in compounds by a factor of 110 on average (all too low). Those are in Al, Co, Cu, Mo, MoSi2, Ni2Si, Ni3Al, NiAl, TiAl and W, and we found no firm value for Ru, Rh or Ir. Only the compounds' tracers were outside our limits. Compounds were taken as exactly stoichiometric, though a slight excess of one element can move their energies by more than these misses.", "our_tests": "In r²SCAN, in five or six crystals of high symmetry, cells of over twice the size moved 24 single defects' formation energies by 2% on average (0.13 eV at most), and 10 vacancies' barriers by 2% (0.08 eV). One of those cells' 9 searches for an interstitial missed its lowest form, by 0.2 eV. Denser k-points moved such energies by under 1% on average, and prefactors by up to threefold. A second search, on another potential, repeated 20 of 20 defects' barriers, and VASP's single points differed on 13 by under 1% on average (0.04 eV at most). A search can still miss a lower form or route. ", "about": "As this defect travels it carries 1 Al atom the other way and 1 Ni atom the other way. A migration barrier is the highest saddle of the lowest route found on which the defect advances without end, over the lowest form that has the same atoms, which needn't lie on that route. How much it carries depends on its number too, so the activation energy adds its formation energy, with atoms taken from or given to the bulk. That is an effective energy at 300 °C, with the chemical potentials that the bulk's single defects set at the exact composition. Rates are from classical harmonic transition-state theory, with the forms in equilibrium with each other, and are poor for barriers under about 0.15 eV. All methods use r²SCAN's vibrations of all the free atoms, in which any mode under 1.0 THz counts as that, but for a saddle's unstable one. Diffusion is that of a walk on the listed hops. A hop with no prefactor of its own takes that of r²SCAN's limiting one, and a form with no vibrations of its own takes the entropy of r²SCAN's lowest. The walk's count of parallel paths can be threefold off. The temperatures stand for a working chip, an accelerated test and the hottest step in making its wiring, at zero pressure. The current's force isn't calculated here. Lengths are in Å, volumes in Å³, charges in e and moments in μB. Bader charges are rough, and are left out where the program found their basins unstable. In r²SCAN the divacancy rests at 0 K as 2 × Ni vacancy and Ni on Al's site, which is 0.61 eV lower, and its barrier counts from there.", "search": {"about": "The potential tried hops of near atoms of either element into an empty site, and of two in a chain where one alone fell back. The defect had to stay within about 5 Å across, with at most three further misplaced atoms or empty sites. It sought no saddle over 7 eV. r²SCAN screened the likely hops by single points, and refined the lowest routes by climbing-image elastic bands.", "on the potential": {"forms": 157, "elastic bands": 97}, "in r²SCAN": {"single points": 17, "relaxations": 7, "elastic bands": 3}}, "effective formation energy of its lowest form, eV": {"r²SCAN": 1.87, "PBEsol": 1.81, "RPBE": 1.64, "spread": "0.24 eV, or 13% of their mean size"}, "binding energy of form 1 against its parts far apart (2 × Ni vacancy and Ni on Al's site), in eV, positive if bound": {"r²SCAN": 0.17, "PBEsol": 0.19, "RPBE": 0.2}, "supercell": [[8.5913, 8.5913, 0.0], [8.5913, 0.0, 8.5913], [8.5913, 0.0, -8.5913]], "perfect crystal, in r²SCAN": {"Al": {"mean Bader charge": 1.94, "mean Bader volume": 5.5}, "Ni": {"mean Bader charge": -1.94, "mean Bader volume": 18.0}}, "forms, with energies over each method's lowest": [{"form": 1, "energy, eV": {"r²SCAN": 0.0, "PBEsol": 0.0, "RPBE": 0.0}, "in r²SCAN": {"parts": [{"part": "Ni vacancy", "neighbours": {"Al": "3 at 2.33, 1 at 2.41, 3 at 2.45", "Ni": "1 at 2.48, 3 at 2.89, 3 at 2.93"}, "neighbours in the perfect cell": {"Al": "8 at 2.48", "Ni": "6 at 2.86"}, "neighbours' mean Bader charges": {"Al": 1.82, "Ni": -1.85}}, {"part": "Ni vacancy", "neighbours": {"Al": "3 at 2.33, 1 at 2.41, 3 at 2.45", "Ni": "1 at 2.48, 3 at 2.89, 3 at 2.93"}, "neighbours in the perfect cell": {"Al": "8 at 2.48", "Ni": "6 at 2.86"}, "neighbours' mean Bader charges": {"Al": 1.82, "Ni": -1.85}}, {"part": "Ni on Al's site", "neighbours": {"Ni": "6 at 2.53", "Al": "6 at 2.71"}, "Bader charge": -0.39, "Bader volume": 14.2}], "the parts' distances from each other, from an antisite's lattice site": [4.96, 2.48, 2.48], "structure": {"elements, in order": "Al53Ni53", "positions": [[4.305, 1.4319, -1.4413], [4.1409, 1.4895, 1.4895], [12.8702, 1.4481, -4.3123], [12.8702, 4.279, -7.1433], [7.1502, 1.4319, -4.2864], [7.1612, 1.4343, -1.4301], [7.1605, 1.4266, 1.4267], [7.1572, 1.4319, 4.2978], [15.7673, 1.4157, -1.4152], [7.1586, 4.2864, -1.4327], [7.1572, 4.2978, 1.4318], [15.7599, 4.2964, -4.2948], [15.7674, 7.176, -7.1755], [10.0808, 1.4896, -4.4502], [10.0178, 1.4266, -1.4306], [10.0232, 1.4318, 1.4319], [10.0284, 1.4372, 4.2944], [9.9655, 1.3742, 7.3141], [10.0394, 4.279, -4.3123], [10.0231, 4.2979, -1.434], [10.0285, 4.2945, 1.4372], [10.0207, 4.2939, 4.2938], [18.6145, 4.305, -1.4412], [10.007, 7.176, -1.4153], [9.9655, 7.314, 1.3742], [18.6144, 7.1501, -4.2863], [12.8892, 1.4319, -1.434], [12.8856, 1.4372, 1.4372], [12.8852, 1.4295, 4.2938], [12.8491, 4.2578, -4.3334], [12.8878, 4.2965, -1.4227], [12.8851, 4.2939, 1.4295], [12.8831, 4.2917, 4.2917], [12.893, 4.3016, 7.1603], [12.8878, 7.1687, -4.2948], [12.8861, 7.1533, -1.438], [12.8963, 7.1502, 1.4319], [12.8929, 7.1604, 4.3017], [21.4691, 7.1587, -1.4327], [15.9052, 1.3744, 1.3742], [15.7446, 4.2948, -1.4379], [15.7414, 4.305, 1.4319], [15.7516, 4.3017, 4.3017], [15.7447, 7.1534, -4.2967], [15.7546, 7.1633, -1.4279], [15.7524, 7.1612, 1.4343], [15.7499, 7.1586, 4.2865], [15.7884, 7.1973, 7.1971], [18.6722, 4.141, 1.4894], [18.6169, 7.1611, -1.4301], [18.6092, 7.1606, 1.4265], [18.6144, 7.1573, 4.298], [21.4804, 7.1571, 1.4319], [2.8346, 0.0121, -2.8353], [2.9333, -0.0111, -0.0113], [2.8745, -0.0695, 2.8748], [2.8748, 2.8748, -0.0694], [5.756, 0.0121, -5.757], [5.7243, -0.0011, -2.8672], [5.7034, 0.0179, 0.0179], [5.6991, 0.0292, 2.8519], [5.7469, -0.003, 5.7467], [5.731, 2.8649, -2.8604], [5.699, 2.8516, 0.0293], [5.7528, 2.8522, 2.852], [5.7471, 5.7471, -0.0032], [8.5803, -0.0108, -5.6583], [8.6091, 0.0178, -2.8876], [8.5877, -0.0035, -0.0034], [8.5858, -0.0054, 2.8802], [8.6031, 0.0121, 5.7022], [8.5221, 2.8749, -5.7164], [8.6206, 2.8518, -2.8922], [8.5858, 2.8802, -0.0054], [8.5748, 2.8691, 2.8691], [8.6034, 2.8345, 5.7559], [8.5883, 5.7469, -2.8444], [8.6032, 5.7022, 0.0121], [8.6032, 5.7557, 2.8345], [11.4429, 0.0294, -2.892], [11.4716, -0.0055, -0.0057], [11.4604, -0.0166, 2.8693], [10.0235, 1.432, -7.1594], [11.4432, 2.8519, -2.8381], [11.4604, 2.8693, -0.0165], [11.4584, 2.8672, 2.8672], [11.4372, 2.846, 5.7514], [11.4431, 5.7532, -5.7393], [11.4582, 5.7081, -2.8833], [11.4258, 5.7559, 0.012], [11.4372, 5.7518, 2.846], [11.4564, 5.7308, 5.7309], [14.2933, 0.0118, 0.0123], [14.2993, 2.8668, -2.8831], [14.3473, 2.8344, 0.0122], [14.3429, 2.846, 2.8458], [14.2994, 5.7078, -5.7242], [14.3155, 5.7242, -2.8672], [14.3154, 5.7241, -0.0012], [14.3222, 5.731, 2.865], [14.3222, 5.731, 5.731], [17.1714, 2.9332, -0.0112], [17.1814, 5.7241, -2.8673], [17.2005, 5.7033, 0.0179], [17.212, 5.699, 2.8517], [20.0345, 5.6993, 0.0292]]}}}, {"form": 2, "energy, eV": {"r²SCAN": 0.11, "PBEsol": 0.1, "RPBE": 0.09}, "in r²SCAN": {"parts": ["Ni vacancy", "Ni vacancy", "Ni on Al's site"], "the parts' distances from each other, from an antisite's lattice site": [4.05, 2.48, 2.48], "its vibrations' entropy over form 1's, with thermal expansion, in k": 0.2, "its share of these defects at 300 °C": 0.18}}, {"form": 3, "energy, eV": {"r²SCAN": 0.14, "PBEsol": 0.15, "RPBE": 0.15}, "in r²SCAN": {"parts": ["Ni vacancy", "Ni vacancy", "Ni on Al's site"], "the parts' distances from each other, from an antisite's lattice site": [4.96, 2.48, 4.75], "its vibrations' entropy over form 1's, with thermal expansion, in k": -0.1, "its share of these defects at 300 °C": 0.12}}, {"form": 4, "energy, eV": {"r²SCAN": 0.15, "PBEsol": 0.16, "RPBE": 0.15}, "in r²SCAN": {"parts": ["Ni vacancy", "Ni vacancy", "Ni on Al's site"], "the parts' distances from each other, from an antisite's lattice site": [4.05, 2.48, 4.75], "its vibrations' entropy over form 1's, with thermal expansion, in k": -0.1, "its share of these defects at 300 °C": 0.24}}, {"form": 5, "energy, eV": {"r²SCAN": 0.21, "PBEsol": 0.23, "RPBE": 0.24}, "in r²SCAN": {"parts": ["Ni vacancy", "Ni vacancy", "Ni on Al's site"], "the parts' distances from each other, from an antisite's lattice site": [4.05, 4.75, 4.75]}}, {"form": 6, "energy, eV": {"r²SCAN": 0.61, "PBEsol": 0.71, "RPBE": 0.54}, "in r²SCAN": {"parts": ["Al vacancy", "Ni vacancy"], "the parts' distances from each other": [2.48]}}], "hops, with energies likewise": [{"hop": 1, "from form": 6, "to form": 2, "moves": ["Ni goes 2.39 Å along about ⟨1-11⟩, from Ni's site to Al's site"], "saddle, eV": {"r²SCAN": 1.16, "PBEsol": 1.17, "RPBE": 0.99}}, {"hop": 2, "from form": 6, "to form": 6, "moves": ["Al goes 2.65 Å along about ⟨001⟩, from Al's site to Al's site"], "saddle, eV": {"r²SCAN": 1.57, "PBEsol": 1.53, "RPBE": 1.31}, "r²SCAN Vineyard prefactor from form 1, THz": 8.2}], "directions": {"in any direction": {"the hops in one period of r²SCAN's route, each in some orientation and sense": [2, 2, 1, 1], "limiting hop": {"r²SCAN": 2, "PBEsol": 2, "RPBE": 2}, "migration barrier, eV": {"r²SCAN": 1.57, "PBEsol": 1.53, "RPBE": 1.31, "spread": "0.26 eV, or 18% of their mean size"}, "form 1 isn't on this route, whose barrier from its own lowest form is, in eV": {"r²SCAN": 1.47, "PBEsol": 1.43, "RPBE": 1.22}, "each method's limiting saddle over the plain divacancy, eV": {"r²SCAN": 0.96, "PBEsol": 0.82, "RPBE": 0.77}, "activation energy, with its formation, eV": {"r²SCAN": 3.44, "PBEsol": 3.34, "RPBE": 2.94, "spread": "0.50 eV, or 16% of their mean size"}, "r²SCAN migration volume": 2.5, "r²SCAN barrier in the fixed cell, with the structures' own k-points and smearing, eV": {"our DFT code": 1.56, "VASP's single points on our DFT code's structures": 1.55}, "rates": {"r²SCAN unstable mode, i THz": 3.9, "r²SCAN Vineyard prefactor from form 1, in the fixed cell, THz": 8.2, "prefactor with thermal expansion, as used, THz": 28.0, "log10 of the passages over one such saddle each way, per second, over the number of defects in the lowest form": {"100 °C": {"r²SCAN": -7.8, "PBEsol": -7.2, "RPBE": -4.2, "spread": 3.6}, "300 °C": {"r²SCAN": -0.4, "PBEsol": 0.0, "RPBE": 2.0, "spread": 2.4}, "400 °C": {"r²SCAN": 1.7, "PBEsol": 2.0, "RPBE": 3.7, "spread": 2.0}}}, "log10 of the defect's own diffusion coefficient at 300 °C, in cm²/s": {"r²SCAN": -15.8, "PBEsol": -15.4, "RPBE": -13.5}, "limiting saddle, in r²SCAN": {"moving atoms": [{"element": "Al", "off the straight line": 0.47, "neighbours": {"Ni": "2 at 2.28, 1 at 2.49", "Al": "4 at 2.84"}, "Bader charge": 1.63, "Bader volume": 9.4}], "structure": {"elements, in order": "Al53Ni53", "positions": [[4.2743, 1.4356, -1.4278], [4.2745, 1.4356, 1.4277], [12.8823, 1.4268, -4.3035], [12.8748, 4.2836, -7.1719], [7.1751, 1.4391, -4.311], [7.1608, 1.4291, -1.4309], [7.1608, 1.4292, 1.4309], [7.1751, 1.4392, 4.311], [15.7897, 1.4268, -1.3951], [7.1557, 4.2917, -1.4366], [7.1556, 4.2918, 1.4366], [15.7693, 4.2904, -4.3004], [15.7913, 7.2001, -7.2013], [10.0268, 1.4356, -4.3307], [10.0246, 1.4333, -1.4311], [10.0245, 1.4333, 1.4311], [10.0268, 1.4357, 4.3308], [9.6459, 1.0547, 8.5915], [10.0181, 4.2908, -4.3035], [10.0365, 4.2944, -1.4368], [10.0366, 4.2944, 1.4368], [10.018, 4.291, 4.3034], [18.618, 4.2743, -1.4278], [10.0179, 7.1983, -1.3951], [10.0179, 7.1983, 1.3951], [18.6218, 7.1751, -4.311], [12.8856, 1.4452, -1.4368], [12.8856, 1.4452, 1.4368], [12.8822, 1.4267, 4.3035], [12.8827, 4.2915, -4.3148], [12.8905, 4.2992, -1.4409], [12.8904, 4.2992, 1.4409], [12.8827, 4.2915, 4.3149], [12.875, 4.2837, 7.1718], [12.8814, 7.1781, -4.3003], [12.9143, 7.1382, -1.469], [12.9144, 7.1382, 1.4691], [12.8815, 7.1782, 4.3004], [21.4743, 7.1557, -1.4366], [15.7894, 1.4266, 1.3951], [15.7295, 4.323, -1.469], [15.7294, 4.323, 1.4691], [15.7694, 4.2902, 4.3003], [15.7646, 7.1733, -4.321], [15.7551, 7.1638, -1.4414], [15.7551, 7.1638, 1.4414], [15.7647, 7.1734, 4.321], [15.7914, 7.2001, 7.2014], [18.6182, 4.2743, 1.4278], [18.6117, 7.1608, -1.4309], [18.6117, 7.1608, 1.431], [18.6217, 7.1751, 4.3109], [21.4742, 7.1557, 1.4366], [2.8473, 0.0161, -2.8303], [3.0207, -0.0915, 0.0001], [2.8474, 0.0162, 2.8301], [2.8183, 2.8184, -0.0001], [5.7504, 0.0107, -5.7581], [5.7364, 0.0085, -2.8824], [5.7225, -0.0122, 0.0], [5.7365, 0.0085, 2.8824], [5.7506, 0.0108, 5.7583], [5.7323, 2.8553, -2.8599], [5.7286, 2.8645, -0.0001], [5.7323, 2.8554, 2.8597], [5.7466, 5.7467, -0.0001], [8.6117, 0.0204, -5.7459], [8.5964, 0.005, -2.8749], [8.5893, -0.002, 0.0], [8.5964, 0.0051, 2.8749], [8.6117, 0.0204, 5.746], [8.6074, 2.8472, -5.7614], [8.6001, 2.8631, -2.864], [8.5947, 2.8777, 0.0001], [8.6001, 2.8632, 2.8639], [8.6071, 2.8478, 5.7608], [8.602, 5.7505, -2.8331], [8.5959, 5.6719, 0.0], [8.6021, 5.7505, 2.833], [11.4544, 0.0089, -2.8641], [11.4688, 0.0034, 0.0], [11.4543, 0.0089, 2.864], [11.4519, 2.8605, -5.7355], [11.4509, 2.8596, -2.8737], [11.4682, 2.877, 0.0], [11.4509, 2.8596, 2.8737], [11.4518, 2.8606, 5.7356], [11.4466, 5.7322, -5.7315], [11.4529, 5.7258, -2.8739], [11.4607, 5.7364, 0.0], [11.453, 5.7258, 2.8739], [11.4466, 5.7323, 5.7315], [14.2631, 0.0047, 0.0], [14.3171, 2.8617, -2.874], [14.3276, 2.8694, 0.0001], [14.317, 2.8617, 2.874], [14.3246, 5.7336, -5.7369], [14.3256, 5.7344, -2.8991], [14.3187, 5.7273, 0.0], [14.3256, 5.7344, 2.8993], [14.3248, 5.7335, 5.7369], [17.0911, 3.0208, 0.0002], [17.1911, 5.7364, -2.8824], [17.1703, 5.7223, 0.0001], [17.1912, 5.7363, 2.8824], [20.047, 5.7286, 0.0]]}}}}, "for reference, copper's vacancy, calculated alike": {"migration barrier, eV": {"r²SCAN": 0.81, "PBEsol": 0.82, "RPBE": 0.69}, "activation energy, with its formation, eV": {"r²SCAN": 1.96, "PBEsol": 2.07, "RPBE": 1.68}}, "run_times": ["r²SCAN relaxation of the crystal, and its stresses in each functional, in our DFT code (2 atoms): 17 s on 16 vCPUs (AMD EPYC).", "r²SCAN relaxation in our DFT code, 2 runs (106 to 108 atoms): 10 to 32 s each on 16 vCPUs (AMD EPYC).", "r²SCAN single point, with a search for lower electronic states, in our DFT code, 9 runs (106 to 108 atoms): 18 to 27 s each on one H200.", "PBEsol single point, with a search for lower electronic states, in our DFT code, 9 runs (106 to 108 atoms): 13 to 19 s each on one H200.", "RPBE single point, with a search for lower electronic states, in our DFT code, 9 runs (106 to 108 atoms): 13 to 20 s each on one H200.", "r²SCAN vibrations in our DFT code, 4 runs (106 to 108 atoms): 14 to 176 s each on one H200.", "search for forms and paths on a learned potential (106 atoms): 992 s on 16 vCPUs (AMD EPYC).", "r²SCAN single points on proposed structures in our DFT code, 3 runs (106 atoms): 110 to 134 s each on 16 vCPUs (AMD EPYC).", "r²SCAN relaxation in our DFT code, 6 runs (106 atoms): 8 to 13 s each on one H200.", "r²SCAN climbing-image elastic band in our DFT code, 3 runs (106 atoms): 18 to 27 s each on one H200."]}